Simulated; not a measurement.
{"material": "C2 BaTi₂O₅(10-1) on P-4m2 InGaP₂(100) [zincblende (110)]", "family": "junctions of semiconductors and insulators", "design": {"substrate": "InGaP2", "film": "BaTi2O5", "fit": 1}, "method": "One abrupt interface between two stoichiometric slabs in vacuum, at 0 K, with the film strained to the substrate. Indices are on the axes of each space group's standard setting. Each crystal was relaxed beforehand in r²SCAN+rVV10 in VASP. The learned potential PET-MAD ranked its faces and endings, and with D3 chose the arrangement, and but for magnetic metals and some other magnets set the film's thinning and inner displacements and each slab's far face, which DFT holds as they are. r²SCAN+rVV10 in our DFT code (PAW, 480 eV, dipole correction) relaxed up to 6 Å on each side of the interface, and the same atoms of each slab alone, for up to three pairs of endings. The values are those of the pair with the highest work of separation less the cost of its two cuts, which is the potential's less what the bare slabs gain in DFT. Band edges are those of the unstrained bulk crystals in HSE06, plus any spin–orbit shift from r²SCAN in VASP, lined up by the atoms' potentials in each slab's middle, and followed to the interface along any field there.", "check_against_measurements": {"summary": "The valence offsets were compared with published measurements on 103 pairs, whatever face was measured, and the conduction offsets on 40, many of them derived from measured gaps. They were 0.91 and 0.93 eV off (root mean square). Half of the valence offsets were within 0.38 eV, but 19 missed by over 1 eV, and the worst by 3.9 eV. Sorted afterwards, those with a face that is said to be made neutral by a partly filled plane, or with a warning of a field, did no better than predicting no change, and those with a gap of over 6 eV were about 1.2 eV off. The work and the dipole are unchecked. About a fifth of the library was added after this comparison: most of its magnets, ordered alloys and semimetals, every crystal of over 24 atoms, and those with Pr, Nd or a noble gas.", "properties": {"valence offset": {"bar": "missed, with a mean error in a change of 0.92 eV, against a bar of 0.35 and 1.76 for predicting no change", "least_change_taken_as_resolved": "0.95 eV"}, "conduction offset": {"bar": "missed, with a mean error in a change of 0.70 eV, against a bar of 0.35 and 1.42 for predicting no change", "least_change_taken_as_resolved": "0.95 eV"}}}, "known_limit": "Our DFT code often warns that a k-mesh, which is shifted off Γ, lacks the crystal's symmetry. For 107 bulk crystals with that warning, the HSE06 gaps were within 0.1 eV of VASP's. Its effect on the slabs is untested.", "warnings": ["Under this face, InGaP₂'s ordered cell has planes with unlike shares of In and Ga, where a random alloy's are alike. So its bare levels and the values belong to this ordering and ending, and needn't be the alloy's.", "InGaP₂ is a small ordered cell, which stands for a crystal whose mixed atoms are usually disordered. Its gap and band edges may differ from a random one's by a few tenths of an eV.", "Nothing tests how far the two crystals would react in time, or whether this interface could be grown. Other faces, endings or oxygen contents can give very different values."], "caution": "Some of these results are doubtful; see the notes after them.", "substrate": {"formula": "InGaP2", "space_group": "P-4m2", "lattice_lengths_A": [3.985, 3.985, 5.709], "face": "(100)", "cells_in_the_ending": 1, "outer_planes_before_relaxing": "InP, GaP at 2.0 Å", "on_the_relaxed_bare_face": "each element's outermost atom lies at a depth of 0.0 Å for P, 0.6 Å for In and 2.1 Å for Ga", "hse06_gap_eV": 1.78, "r2scan_rvv10_gap_without_spin_orbit_coupling_eV": 1.39, "spin_orbit_coupling_included": true, "bare_ionisation_energy_eV": 5.42, "bare_electron_affinity_eV": 3.64}, "film": {"formula": "BaTi2O5", "space_group": "C2", "lattice_lengths_A": [16.893, 3.917, 9.405], "face": "(10-1)", "cells_in_the_ending": 1, "outer_planes_before_relaxing": "O, BaTi₂O₄ at 1.4 Å, BaTiO₃ at 2.7 Å, TiO₂ at 3.1 Å (the cut goes through a plane of BaTi₂O₅, and leaves it partly filled, with O)", "on_the_relaxed_bare_face": "each element's outermost atom lies at a depth of 0.0 Å for O, 1.2 Å for Ti and 1.5 Å for Ba", "note": "The lattice lengths are the unstrained crystal's, and the bare levels the strained film's.", "hse06_gap_eV": 3.57, "r2scan_rvv10_gap_without_spin_orbit_coupling_eV": 2.47, "spin_orbit_coupling_included": true, "bare_ionisation_energy_eV": 7.43, "bare_electron_affinity_eV": 3.86}, "fit": "1 cell of BaTi₂O₅(10-1) on 3 of InGaP₂(100), with [010] along [010], in 68.2 Å² and 192 atoms; the film is strained by +1.7% and −1.4% in the plane and −0.2% along its normal", "values": {"valence_offset_eV": -2.4, "conduction_offset_eV": -0.61, "work_of_separation_J_per_m2": 1.05, "shortest_distance_across_A": 2.16, "interface_dipole_eV": -0.39, "alignment": "staggered (type II), with the lower conduction edge in BaTi₂O₅ and the higher valence edge in InGaP₂"}, "standard_errors": {"valence_offset_eV": 0.02, "conduction_offset_eV": 0.02, "interface_dipole_eV": 0.15, "shortest_distance_across_A": 0.11}, "definitions": {"valence_offset_eV": "The film's valence edge less the substrate's.", "conduction_offset_eV": "The film's conduction edge less the substrate's.", "work_of_separation_J_per_m2": "The energy to part the interface into two relaxed slabs, with the film still strained.", "shortest_distance_across_A": "The shortest distance between an atom of the substrate and one of the film.", "interface_dipole_eV": "How far joining raises the film's levels against the substrate's, from where a common vacuum level puts them.", "standard_errors": "Rough allowances for tied endings, a field in a slab, charge in r²SCAN's bands or a semimetal's gap on the k-mesh. They aren't statistical, and leave out the method's own error."}, "search": ["the learned potential PET-MAD, with D3's dispersion, relaxed 96 placings of 6 pairs of endings, and has a work of separation of 1.06 J/m² for this one", "InGaP₂ ends, before relaxing and in one cell of its face, in InP, GaP at 2.0 Å", "BaTi₂O₅ ends, before relaxing and in one cell of its face, in O, BaTi₂O₄ at 1.4 Å, BaTiO₃ at 2.7 Å, TiO₂ at 3.1 Å (the cut goes through a plane of BaTi₂O₅, and leaves it partly filled, with O)", "InGaP₂'s indices are on its ordered cell's axes, and its (100) is the (110) face of its parent zincblende", "BaTi₂O₅ is chiral, and the search may have laid it in either hand"], "other_endings": ["in the same DFT with InGaP₂ ending in GaP, InP at 2.0 Å, which ranks 0.00 J/m² behind: valence offset −2.35 eV, conduction offset −0.56 eV, dipole −0.68 eV and work of separation 1.04 J/m², with a bare ionisation energy of 5.76 eV for InGaP₂ and O–Ga nearest across (its joined cell's furthest atom, of Ga, moved 0.60 Å)", "in the same DFT with InGaP₂ ending in GaP, InP at 2.0 Å and BaTi₂O₅ ending in BaTiO₃, BaTiO₃ at 1.4 Å, TiO₂ at 1.7 Å, BaTi₂O₅ at 3.0 Å (the cut goes through a plane of BaTi₂O₅, and leaves it partly filled, with BaTiO₃), which ranks 0.21 J/m² behind: valence offset −1.04 eV, conduction offset +0.75 eV, dipole −1.01 eV and work of separation 0.99 J/m², with a bare ionisation energy of 5.76 eV for InGaP₂, a bare ionisation energy of 5.79 eV for BaTi₂O₅ and O–Ga nearest across (its joined cell's furthest atom, of Ga, moved 0.66 Å)", "another pair of endings ties with the first, in this ranking or in the potential's alone, so its values could have come first"], "bonding": "shortest distance across 2.16 Å (O–In, the film's atom first); contacts within 1.17 times their covalent radii and 0.7 Å of both atoms' shortest: O–In 2.9 per nm² at 2.16–2.30 Å, Ti–P 2.9 per nm² at 2.62–2.92 Å, Ba–P 2.9 per nm² at 3.42–3.43 Å", "structure": {"cell_A": [[3.985, 0.0, 0.0], [0.0, 17.128, 0.0], [0.0, 0.0, 60.48]], "symbols": "Ga P In P Ga P In P Ga P In P Ga P In P Ga P In P Ga P In P Ga P In P Ga P In P Ga P In P Ga P In P Ga P In P Ga P In P Ga P In P Ga P In P Ga P In P Ga P In P Ga P In P Ga P In P O O Ti O Ti O O Ba O Ti O Ba O O Ti O Ba O O Ti O Ti O O O O Ti O Ti O O Ba O Ti O Ba O O Ti O Ba O O Ti O Ti O O O O Ti O Ti O O Ba O Ti O Ba O O Ti O Ba O O Ti O Ti O O O O Ti O Ti O O Ba O Ti O Ba O O Ti O Ba O O Ti O Ti O O O O Ti O Ti O O Ba O Ti O Ba O O Ti O Ba O O Ti O Ti O O", "substrate_atoms": 72, "positions_from_the_learned_potential_A": [[1.99, 2.5, 7.75], [3.98, 1.45, 7.05], [0.0, 0.02, 9.19], [1.99, 4.18, 9.36], [1.99, 2.84, 11.34], [0.0, 1.52, 11.27], [0.0, 0.0, 13.29], [1.99, 4.16, 13.29], [1.99, 2.85, 15.29], [0.0, 1.55, 15.29], [0.0, 0.0, 17.28], [1.99, 4.16, 17.28], [1.99, 2.85, 19.27], [0.0, 1.55, 19.27], [0.0, 0.0, 21.26], [1.99, 4.16, 21.26], [1.99, 2.85, 23.26], [0.0, 1.55, 23.26], [0.0, 17.12, 25.29], [1.99, 4.11, 25.24], [1.99, 2.91, 27.31], [3.98, 1.61, 27.31], [3.92, 17.04, 29.14], [1.97, 4.33, 29.25], [1.99, 8.21, 7.75], [3.98, 7.16, 7.05], [0.0, 5.73, 9.19], [1.99, 9.89, 9.36], [1.99, 8.55, 11.34], [0.0, 7.23, 11.27], [0.0, 5.71, 13.29], [1.99, 9.87, 13.29], [1.99, 8.56, 15.29], [0.0, 7.26, 15.29], [0.0, 5.71, 17.28], [1.99, 9.87, 17.28], [1.99, 8.56, 19.27], [0.0, 7.26, 19.27], [0.0, 5.71, 21.26], [1.99, 9.87, 21.26], [1.99, 8.56, 23.26], [0.0, 7.26, 23.26], [3.98, 5.64, 25.15], [1.99, 9.94, 25.15], [2.0, 8.65, 27.11], [0.0, 7.35, 26.98], [3.96, 5.7, 28.77], [2.0, 9.39, 29.25], [1.99, 13.92, 7.75], [3.98, 12.87, 7.05], [0.0, 11.43, 9.19], [1.99, 15.6, 9.36], [1.99, 14.26, 11.34], [0.0, 12.94, 11.27], [0.0, 11.42, 13.29], [1.99, 15.58, 13.29], [1.99, 14.27, 15.29], [0.0, 12.97, 15.29], [0.0, 11.42, 17.28], [1.99, 15.58, 17.28], [1.99, 14.27, 19.27], [0.0, 12.97, 19.27], [0.0, 11.42, 21.26], [1.99, 15.58, 21.26], [1.99, 14.27, 23.26], [0.0, 12.97, 23.26], [3.98, 11.48, 25.31], [1.99, 15.53, 25.31], [1.99, 14.17, 27.34], [3.98, 12.84, 27.45], [0.01, 10.87, 29.19], [1.95, 15.46, 29.3], [2.05, 7.16, 53.43], [0.14, 9.1, 52.58], [1.85, 8.69, 52.24], [0.03, 14.22, 52.5], [1.99, 5.91, 52.19], [0.01, 5.46, 52.16], [0.01, 17.12, 51.95], [0.01, 11.82, 51.92], [1.92, 7.28, 50.98], [0.03, 15.46, 51.33], [2.01, 4.23, 50.96], [1.99, 1.1, 50.78], [2.08, 9.98, 50.86], [2.01, 15.45, 50.72], [3.98, 4.36, 50.5], [2.02, 12.65, 50.5], [3.93, 8.19, 49.34], [0.04, 2.8, 49.47], [0.02, 14.45, 49.37], [2.08, 14.1, 49.4], [3.97, 5.52, 49.24], [1.88, 11.21, 49.17], [0.09, 11.05, 49.22], [0.01, 0.08, 49.09], [2.01, 12.72, 47.96], [2.05, 1.74, 47.88], [3.84, 1.66, 47.89], [1.99, 7.27, 47.8], [0.05, 15.93, 47.8], [2.02, 15.48, 47.79], [2.05, 9.94, 47.71], [1.96, 4.6, 47.61], [0.01, 0.12, 46.59], [2.01, 8.45, 46.56], [0.02, 14.36, 46.43], [3.97, 11.41, 46.33], [0.03, 2.85, 46.33], [0.02, 8.46, 46.22], [2.0, 14.36, 46.09], [0.01, 5.56, 46.06], [1.97, 1.06, 45.0], [2.03, 12.85, 44.97], [2.02, 7.33, 44.87], [0.04, 6.88, 44.86], [1.99, 15.5, 44.8], [3.85, 4.02, 44.8], [2.05, 3.98, 44.78], [2.0, 10.08, 44.73], [0.01, 5.67, 43.48], [0.06, 11.76, 43.43], [1.86, 11.73, 43.42], [0.0, 0.25, 43.41], [2.03, 8.86, 43.35], [0.02, 8.42, 43.34], [0.04, 2.89, 43.25], [3.96, 14.69, 43.21], [2.0, 10.18, 42.14], [0.02, 1.38, 42.12], [2.01, 7.29, 41.99], [1.98, 4.34, 41.88], [2.02, 12.9, 41.88], [2.01, 1.38, 41.77], [0.01, 7.29, 41.65], [2.0, 15.62, 41.62], [3.96, 11.11, 40.56], [0.04, 5.78, 40.52], [0.02, 0.25, 40.43], [2.03, 16.93, 40.42], [3.98, 8.42, 40.36], [1.86, 14.07, 40.35], [0.06, 14.03, 40.33], [0.01, 3.0, 40.29], [2.0, 15.72, 39.03], [2.05, 4.69, 38.99], [3.85, 4.65, 38.97], [1.99, 10.3, 38.96], [0.03, 1.79, 38.91], [2.01, 1.34, 38.89], [2.03, 12.95, 38.8], [1.97, 7.61, 38.77], [0.01, 3.1, 37.7], [2.01, 11.43, 37.67], [0.02, 0.21, 37.55], [3.97, 14.39, 37.44], [0.03, 5.83, 37.44], [0.02, 11.44, 37.33], [2.0, 0.22, 37.2], [0.01, 8.54, 37.18], [1.98, 4.06, 36.19], [2.03, 15.84, 36.07], [2.02, 10.32, 35.97], [0.05, 9.87, 35.98], [1.99, 1.4, 35.96], [3.84, 7.01, 35.89], [2.06, 6.93, 35.87], [2.0, 13.06, 35.81], [0.02, 8.6, 34.67], [0.06, 14.73, 34.54], [1.85, 14.63, 34.58], [0.01, 3.18, 34.56], [2.06, 11.76, 34.4], [0.02, 11.36, 34.39], [0.04, 5.89, 34.26], [3.96, 0.52, 34.43], [2.0, 13.17, 33.25], [0.04, 4.3, 33.28], [2.01, 10.36, 33.04], [2.0, 7.54, 33.04], [2.04, 15.86, 33.02], [2.02, 4.41, 32.81], [0.02, 10.33, 32.53], [1.97, 1.48, 32.78], [3.96, 14.11, 31.77], [0.01, 8.73, 31.88], [0.01, 3.19, 31.61], [2.14, 2.86, 31.45], [0.01, 11.56, 31.22], [1.89, 0.03, 31.65], [0.04, 16.96, 31.42], [2.1, 1.43, 30.29]], "relaxed_positions_A": [[1.99, 2.5, 7.75], [3.98, 1.45, 7.05], [0.0, 0.02, 9.19], [1.99, 4.18, 9.36], [1.99, 2.84, 11.34], [0.0, 1.52, 11.27], [0.0, 0.0, 13.29], [1.99, 4.16, 13.29], [1.99, 2.85, 15.29], [0.0, 1.55, 15.29], [0.0, 0.0, 17.28], [1.99, 4.16, 17.28], [1.99, 2.85, 19.27], [0.0, 1.55, 19.27], [0.0, 0.0, 21.26], [1.99, 4.16, 21.26], [1.99, 2.85, 23.26], [0.0, 1.55, 23.26], [-0.0, 17.13, 25.29], [1.99, 4.12, 25.25], [1.99, 2.91, 27.32], [3.98, 1.61, 27.33], [3.93, 17.02, 29.15], [1.96, 4.34, 29.28], [1.99, 8.21, 7.75], [3.98, 7.16, 7.05], [0.0, 5.73, 9.19], [1.99, 9.89, 9.36], [1.99, 8.55, 11.34], [0.0, 7.23, 11.27], [0.0, 5.71, 13.29], [1.99, 9.87, 13.29], [1.99, 8.56, 15.29], [0.0, 7.26, 15.29], [0.0, 5.71, 17.28], [1.99, 9.87, 17.28], [1.99, 8.56, 19.27], [0.0, 7.26, 19.27], [0.0, 5.71, 21.26], [1.99, 9.87, 21.26], [1.99, 8.56, 23.26], [0.0, 7.26, 23.26], [3.98, 5.64, 25.16], [1.99, 9.95, 25.16], [1.99, 8.65, 27.11], [0.0, 7.36, 26.99], [3.95, 5.73, 28.79], [2.0, 9.39, 29.26], [1.99, 13.92, 7.75], [3.98, 12.87, 7.05], [0.0, 11.43, 9.19], [1.99, 15.6, 9.36], [1.99, 14.26, 11.34], [0.0, 12.94, 11.27], [0.0, 11.42, 13.29], [1.99, 15.58, 13.29], [1.99, 14.27, 15.29], [0.0, 12.97, 15.29], [0.0, 11.42, 17.28], [1.99, 15.58, 17.28], [1.99, 14.27, 19.27], [0.0, 12.97, 19.27], [0.0, 11.42, 21.26], [1.99, 15.58, 21.26], [1.99, 14.27, 23.26], [0.0, 12.97, 23.26], [3.98, 11.48, 25.31], [1.99, 15.54, 25.31], [1.99, 14.17, 27.33], [3.98, 12.85, 27.45], [0.0, 10.87, 29.19], [1.96, 15.44, 29.33], [2.06, 7.17, 53.45], [0.15, 9.1, 52.6], [1.86, 8.69, 52.27], [0.03, 14.22, 52.53], [2.0, 5.92, 52.21], [0.02, 5.46, 52.18], [0.02, 17.12, 51.98], [0.02, 11.82, 51.95], [1.92, 7.28, 51.0], [0.03, 15.47, 51.36], [2.01, 4.23, 50.99], [2.0, 1.11, 50.8], [2.09, 9.99, 50.88], [2.02, 15.45, 50.75], [3.99, 4.36, 50.52], [2.03, 12.65, 50.53], [3.94, 8.2, 49.37], [0.04, 2.8, 49.49], [0.02, 14.45, 49.39], [2.09, 14.11, 49.42], [3.97, 5.52, 49.27], [1.88, 11.21, 49.2], [0.09, 11.06, 49.25], [0.02, 0.09, 49.12], [2.01, 12.72, 47.98], [2.06, 1.74, 47.9], [3.84, 1.66, 47.91], [1.99, 7.27, 47.83], [0.05, 15.93, 47.83], [2.02, 15.48, 47.82], [2.06, 9.94, 47.73], [1.97, 4.6, 47.63], [0.02, 0.13, 46.61], [2.01, 8.46, 46.59], [0.02, 14.36, 46.46], [3.98, 11.41, 46.35], [0.04, 2.85, 46.35], [0.02, 8.46, 46.24], [2.01, 14.37, 46.12], [0.02, 5.57, 46.09], [1.97, 1.06, 45.03], [2.04, 12.85, 44.99], [2.02, 7.33, 44.9], [0.04, 6.88, 44.88], [2.0, 15.5, 44.83], [3.85, 4.02, 44.82], [2.06, 3.98, 44.8], [2.01, 10.08, 44.76], [0.01, 5.67, 43.5], [0.06, 11.76, 43.46], [1.86, 11.73, 43.44], [0.01, 0.25, 43.43], [2.03, 8.87, 43.38], [0.03, 8.42, 43.36], [0.05, 2.89, 43.27], [3.97, 14.69, 43.23], [2.01, 10.18, 42.17], [0.02, 1.38, 42.14], [2.02, 7.29, 42.01], [1.98, 4.34, 41.91], [2.03, 12.9, 41.91], [2.02, 1.39, 41.8], [0.02, 7.29, 41.67], [2.01, 15.62, 41.65], [3.97, 11.11, 40.58], [0.04, 5.78, 40.55], [0.03, 0.26, 40.45], [2.03, 16.93, 40.44], [3.99, 8.43, 40.39], [1.86, 14.07, 40.38], [0.06, 14.04, 40.36], [0.02, 3.01, 40.31], [2.0, 15.73, 39.06], [2.06, 4.69, 39.02], [3.86, 4.66, 39.0], [2.0, 10.3, 38.99], [0.04, 1.79, 38.93], [2.02, 1.35, 38.92], [2.04, 12.95, 38.83], [1.97, 7.62, 38.79], [0.02, 3.11, 37.73], [2.01, 11.43, 37.7], [0.02, 0.22, 37.57], [3.98, 14.39, 37.47], [0.04, 5.83, 37.47], [0.02, 11.44, 37.36], [2.01, 0.22, 37.23], [0.02, 8.55, 37.2], [1.98, 4.06, 36.18], [2.04, 15.84, 36.11], [2.02, 10.32, 36.0], [0.04, 9.88, 36.0], [2.0, 1.41, 35.99], [3.85, 7.02, 35.91], [2.07, 6.93, 35.89], [2.01, 13.07, 35.83], [0.02, 8.6, 34.69], [0.07, 14.75, 34.58], [1.86, 14.65, 34.6], [0.01, 3.2, 34.57], [2.05, 11.78, 34.42], [0.02, 11.36, 34.43], [0.05, 5.9, 34.27], [3.96, 0.54, 34.43], [2.01, 13.18, 33.28], [0.04, 4.31, 33.28], [2.01, 10.38, 33.07], [2.0, 7.55, 33.04], [2.04, 15.88, 33.05], [2.03, 4.43, 32.82], [0.02, 10.36, 32.54], [1.96, 1.5, 32.8], [3.97, 14.12, 31.78], [0.02, 8.75, 31.91], [0.01, 3.21, 31.62], [2.15, 2.88, 31.45], [0.02, 11.58, 31.23], [1.9, 0.06, 31.66], [0.04, 16.98, 31.45], [2.12, 1.43, 30.3]], "largest_force_eV_per_A": 0.043}, "notes_on_the_results": {"warnings": ["BaTi₂O₅'s bare levels, and so the dipole, are those of its partly filled plane, and may be far from a real surface's. So may the line-up, where the crystals hardly bond."]}, "run_times": ["structure search with the learned potential PET-MAD and D3 (192 atoms): 600 s on 16 vCPUs (AMD EPYC).", "r²SCAN+rVV10 potentials and edges of a bulk crystal in our DFT code, 2 runs (4 to 24 atoms): 5 to 16 s each on 16 vCPUs (AMD EPYC).", "HSE06 band edges of a bulk crystal in our DFT code (4 atoms): 8 s on 16 vCPUs (AMD EPYC).", "HSE06 band edges of a bulk crystal in our DFT code (24 atoms): 11 s on 60 vCPUs (AMD EPYC).", "r²SCAN+rVV10 relaxation of a slab in our DFT code, 7 runs (72 to 192 atoms): 119 to 2,551 s each on 16 vCPUs (AMD EPYC, Intel Xeon).", "r²SCAN+rVV10 single point of a slab in our DFT code, 7 runs (72 to 192 atoms): 58 to 630 s each on 16 vCPUs (AMD EPYC, Intel Xeon)."]}